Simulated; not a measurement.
{"material": "P4₂/n Nb₃Si(110) on R-3c AlF₃(01-12)", "family": "metals on semiconductors and insulators", "design": {"substrate": "AlF3", "film": "Nb3Si", "fit": 1}, "method": "One abrupt interface between two stoichiometric slabs in vacuum, at 0 K, with the film strained to the substrate. Indices are on the axes of each space group's standard setting. Each crystal was relaxed beforehand in r²SCAN+rVV10 in VASP. The learned potential PET-MAD ranked its faces and endings, and with D3 chose the arrangement, and but for magnetic metals and some other magnets set the film's thinning and inner displacements and each slab's far face, which DFT holds as they are. r²SCAN+rVV10 in our DFT code (PAW, 480 eV, dipole correction) relaxed up to 6 Å on each side of the interface, and the same atoms of each slab alone, for up to three pairs of endings. The values are those of the pair with the highest work of separation less the cost of its two cuts, which is the potential's less what the bare slabs gain in DFT. Band edges are those of the unstrained bulk crystals in HSE06, plus any spin–orbit shift from r²SCAN in VASP, lined up by the atoms' potentials in each slab's middle, and followed to the interface along any field there.", "check_against_measurements": {"summary": "The barriers were compared with published measurements on 249 pairs, whatever face was measured and with a pair's two barriers related by its measured gap, and were 0.45 eV off for electrons and 0.53 for holes (root mean square), with the largest misses on wide gaps. Their differences between two substrates under one metal beat predicting none, though for electrons only narrowly without the gaps of over 5 eV, but those between two metals on one substrate didn't: they were 0.44 eV off against 0.38, though 70% of those measured at 0.2 eV or more had the right sign. The works were compared with those of 62 pairs, mostly from liquid drops on ceramics or glass and then raised by 28% (the median by which the solid metals' calculated surface energies exceed their liquids' measured surface tensions), and were 0.76 J/m² too high on average, most of all on nitrides, SiC and diamond, and their differences were worse than predicting none (1.04 against 0.54 J/m²). The dipole is unchecked. Where two metals' barriers were calculated to differ by 0.65 eV or more, the measured difference was typically a third of that, so a ranking of metals is the calculation's, and may not hold in real contacts. The 25 electron barriers that were calculated at 0.6 eV or less, with 1.5 eV or more for holes, were 0.5 eV too low on average. About a fifth of the library was added after this comparison: most of its magnets, ordered alloys and semimetals, every crystal of over 24 atoms, and those with Pr, Nd or a noble gas. Eleven electron barriers with those metals, seven of them Cr's, were then 0.77 eV off, or 0.43 without Cr on BN, which was 2.2 eV too low. Three more were stopped unfinished.", "properties": {"electron barrier": {"bar": "missed, with an error in a change of substrate of 0.63 eV, against a bar of 0.40 and 1.31 for predicting no change", "least_change_taken_as_resolved": "0.65 eV"}, "hole barrier": {"bar": "missed, with an error in a change of substrate of 0.80 eV, against a bar of 0.40 and 1.71 for predicting no change", "least_change_taken_as_resolved": "0.8 eV"}}, "failed": {"a barrier's change between two metals on one substrate": "an error of 0.44 eV, against a bar of 0.40 and 0.38 for predicting no change", "work of separation": "an error in a change of 1.04 J/m², against a bar of 0.45 and 0.54 for predicting no change"}}, "known_limit": "Against measurements of liquid metals on crystals with a gap, this method's works of separation did worse than predicting no change. They are those of ideal, clean faces, and can be many times the measured ones, above all on diamond, SiC and nitrides. Our DFT code often warns that a k-mesh, which is shifted off Γ, lacks the crystal's symmetry. For 107 bulk crystals with that warning, the HSE06 gaps were within 0.1 eV of VASP's. Its effect on the slabs is untested.", "warnings": ["Only those faces of Nb₃Si that have small cells were tried, so it may have one of lower energy.", "Nothing tests how far the two crystals would react in time, or whether this interface could be grown. Other faces, endings or oxygen contents can give very different values."], "caution": "Some of these results are doubtful; see the notes after them.", "substrate": {"formula": "AlF3", "space_group": "R-3c", "lattice_lengths_A": [4.795, 4.795, 12.48], "face": "(01-12)", "cells_in_the_ending": 1, "outer_planes_before_relaxing": "F, F₂ at 1.4 Å, Al₂ at 1.7 Å, F₂ at 2.1 Å (the cut goes through a plane of F₂, and leaves it partly filled, with F)", "on_the_relaxed_bare_face": "each element's outermost atom lies at a depth of 0.0 Å for F and 1.6 Å for Al", "hse06_gap_eV": 10.75, "r2scan_rvv10_gap_without_spin_orbit_coupling_eV": 9.22, "spin_orbit_coupling_included": false, "bare_ionisation_energy_eV": 13.58, "bare_electron_affinity_eV": 2.83}, "film": {"formula": "Nb3Si", "space_group": "P4_2/n", "lattice_lengths_A": [10.206, 10.206, 5.192], "face": "(110)", "cells_in_the_ending": 1, "outer_planes_before_relaxing": "Nb₆, Nb₂ at 0.3 Å, Nb₂ at 1.5 Å, Si₂ at 2.1 Å", "on_the_relaxed_bare_face": "each element's outermost atom lies at a depth of 0.0 Å for Nb and 2.0 Å for Si", "note": "The lattice lengths are the unstrained crystal's, and the bare levels the strained film's.", "bare_work_function_eV": 4.61}, "fit": "1 cell of Nb₃Si(110) on 3 of AlF₃(01-12), with [001] along [01-1-1], in 71.9 Å² and 208 atoms; the film is strained by −0.3% and −3.8% in the plane and +1.8% along its normal", "values": {"electron_barrier_eV": 3.24, "hole_barrier_eV": 7.5, "work_of_separation_J_per_m2": 1.09, "shortest_distance_across_A": 2.24, "interface_dipole_eV": -1.46}, "standard_errors": {"work_of_separation_J_per_m2": 0.16, "electron_barrier_eV": 0.27, "hole_barrier_eV": 0.27, "interface_dipole_eV": 0.18, "shortest_distance_across_A": 0.06}, "definitions": {"electron_barrier_eV": "The substrate's conduction edge less the Fermi level.", "hole_barrier_eV": "The Fermi level less the substrate's valence edge.", "work_of_separation_J_per_m2": "The energy to part the interface into two relaxed slabs, with the film still strained.", "shortest_distance_across_A": "The shortest distance between an atom of the substrate and one of the film.", "interface_dipole_eV": "How far joining raises the film's levels against the substrate's, from where a common vacuum level puts them.", "standard_errors": "Rough allowances for tied endings, a field in a slab, charge in r²SCAN's bands or a semimetal's gap on the k-mesh. They aren't statistical, and leave out the method's own error."}, "search": ["the learned potential PET-MAD, with D3's dispersion, relaxed 80 placings of 3 pairs of endings, and has a work of separation of 1.12 J/m² for this one", "AlF₃ ends, before relaxing and in one cell of its face, in F, F₂ at 1.4 Å, Al₂ at 1.7 Å, F₂ at 2.1 Å (the cut goes through a plane of F₂, and leaves it partly filled, with F)", "Nb₃Si ends, before relaxing and in one cell of its face, in Nb₆, Nb₂ at 0.3 Å, Nb₂ at 1.5 Å, Si₂ at 2.1 Å"], "other_endings": ["in the same DFT with Nb₃Si ending in Nb₄, Nb₂Si₂ at 0.5 Å, Si₂ at 1.0 Å, Nb₂ at 1.6 Å, which ranks 0.27 J/m² behind: electron barrier 2.71 eV, hole barrier 8.04 eV, dipole −1.82 eV and work of separation 0.76 J/m², with a bare work function of 3.72 eV for Nb₃Si and Nb–F nearest across (its joined cell's furthest atom, of Al, moved 0.57 Å)", "in the same DFT with Nb₃Si ending in Nb₂, Si₂ at 0.6 Å, Nb₂Si₂ at 1.1 Å, Nb₄ at 1.5 Å, which ranks 0.57 J/m² behind: electron barrier 2.03 eV, hole barrier 8.72 eV, dipole −0.86 eV and work of separation 0.54 J/m², with a bare work function of 4.00 eV for Nb₃Si and Nb–F nearest across (its joined cell's furthest atom, of F, moved 0.53 Å)", "another pair of endings ties with the first, in this ranking or in the potential's alone, so its values could have come first"], "bonding": "shortest distance across 2.24 Å (Nb–F, the film's atom first); contacts within 1.17 times their covalent radii and 0.7 Å of both atoms' shortest: Nb–F 9.7 per nm² at 2.24–2.51 Å, Nb–Al 1.4 per nm² at 3.13 Å", "structure": {"cell_A": [[0.0, 4.997, 0.0], [-14.385, 0.0, 0.0], [0.0, 0.0, 48.0]], "symbols": "F F F Al Al F F F F F F Al Al F F F F F F Al Al F F F F F F Al Al F F F F F F Al Al F F F F F F Al Al F F F F F F Al Al F F F F F F Al Al F F F F F F Al Al F F F F F F Al Al F F F F F F Al Al F F F F F F Al Al F F F F F F Al Al F F F F F F Al Al F F F F F F Al Al F F F F F F Al Al F F F F F F Al Al F F F F F F Al Al F F F Nb Nb Si Si Si Si Nb Nb Nb Nb Nb Nb Nb Nb Nb Nb Nb Nb Si Si Si Si Nb Nb Nb Nb Nb Nb Nb Nb Nb Nb Nb Nb Si Si Si Si Nb Nb Nb Nb Nb Nb Nb Nb Nb Nb Nb Nb Si Si Si Si Nb Nb Nb Nb Nb Nb Nb Nb Nb Nb", "substrate_atoms": 144, "positions_from_the_learned_potential_A": [[-5.28, 1.12, 6.54], [-8.07, 2.05, 7.92], [-8.48, 4.5, 7.87], [-4.76, 0.99, 8.13], [-7.2, 3.46, 8.47], [-6.16, 4.88, 8.59], [-5.74, 2.48, 8.64], [-7.74, 3.39, 10.12], [-9.12, 0.88, 9.98], [-5.76, 4.3, 11.42], [-6.24, 1.81, 11.42], [-7.19, 3.29, 11.82], [-4.79, 0.79, 11.74], [-8.63, 2.27, 12.14], [-8.15, 4.77, 12.14], [-5.28, 0.69, 13.51], [-6.71, 3.19, 13.51], [-8.15, 1.61, 14.89], [-8.63, 4.11, 14.89], [-4.8, 0.59, 15.24], [-7.19, 3.09, 15.24], [-6.24, 4.57, 15.59], [-5.75, 2.07, 15.59], [-7.68, 2.99, 16.97], [-9.11, 0.49, 16.97], [-5.75, 3.91, 18.35], [-6.24, 1.41, 18.35], [-7.19, 2.89, 18.7], [-4.8, 0.4, 18.7], [-8.63, 1.88, 19.05], [-8.15, 4.38, 19.05], [-5.28, 0.3, 20.43], [-6.71, 2.8, 20.43], [-8.15, 1.19, 21.82], [-8.66, 3.7, 21.82], [-4.8, 0.19, 22.17], [-7.2, 2.69, 22.12], [-6.25, 4.17, 22.54], [-5.77, 1.68, 22.55], [-7.75, 2.59, 23.85], [-9.11, 0.11, 23.95], [-5.7, 3.47, 25.19], [-6.27, 0.96, 25.2], [-7.15, 2.49, 25.47], [-9.57, 4.94, 25.72], [-8.56, 1.46, 26.05], [-8.08, 3.95, 25.97], [-6.6, 2.39, 27.19], [-0.48, 1.12, 6.54], [-3.28, 2.05, 7.92], [-3.69, 4.5, 7.87], [-14.35, 0.99, 8.13], [-2.4, 3.46, 8.47], [-1.37, 4.88, 8.59], [-0.94, 2.48, 8.64], [-2.94, 3.39, 10.12], [-4.33, 0.88, 9.98], [-0.96, 4.3, 11.42], [-1.44, 1.81, 11.42], [-2.39, 3.29, 11.82], [-14.38, 0.79, 11.74], [-3.84, 2.27, 12.14], [-3.35, 4.77, 12.14], [-0.48, 0.69, 13.51], [-1.91, 3.19, 13.51], [-3.35, 1.61, 14.89], [-3.84, 4.11, 14.89], [-0.0, 0.59, 15.24], [-2.4, 3.09, 15.24], [-1.44, 4.57, 15.59], [-0.96, 2.07, 15.59], [-2.88, 2.99, 16.97], [-4.31, 0.49, 16.97], [-0.96, 3.91, 18.35], [-1.44, 1.41, 18.35], [-2.4, 2.89, 18.7], [-0.0, 0.4, 18.7], [-3.84, 1.88, 19.05], [-3.35, 4.38, 19.05], [-0.48, 0.3, 20.43], [-1.91, 2.8, 20.43], [-3.36, 1.2, 21.82], [-3.87, 3.7, 21.83], [-0.02, 0.2, 22.16], [-2.41, 2.69, 22.13], [-1.47, 4.18, 22.53], [-0.97, 1.69, 22.54], [-2.93, 2.58, 23.89], [-4.29, 0.11, 23.94], [-0.92, 3.41, 25.21], [-1.5, 0.93, 25.34], [-2.39, 2.45, 25.55], [-4.82, 4.98, 25.69], [-3.9, 1.55, 26.02], [-3.29, 4.0, 26.01], [-1.96, 2.49, 27.31], [-10.07, 1.12, 6.54], [-12.87, 2.05, 7.92], [-13.28, 4.5, 7.87], [-9.56, 0.99, 8.13], [-11.99, 3.46, 8.47], [-10.96, 4.88, 8.59], [-10.54, 2.48, 8.64], [-12.53, 3.39, 10.12], [-13.92, 0.88, 9.98], [-10.55, 4.3, 11.42], [-11.03, 1.81, 11.42], [-11.98, 3.29, 11.82], [-9.58, 0.79, 11.74], [-13.43, 2.27, 12.14], [-12.94, 4.77, 12.14], [-10.07, 0.69, 13.51], [-11.5, 3.19, 13.51], [-12.94, 1.61, 14.89], [-13.43, 4.11, 14.89], [-9.59, 0.59, 15.24], [-11.99, 3.09, 15.24], [-11.03, 4.57, 15.59], [-10.55, 2.07, 15.59], [-12.47, 2.99, 16.97], [-13.9, 0.49, 16.97], [-10.55, 3.91, 18.35], [-11.03, 1.41, 18.35], [-11.99, 2.89, 18.7], [-9.59, 0.4, 18.7], [-13.43, 1.88, 19.05], [-12.94, 4.38, 19.05], [-10.07, 0.3, 20.43], [-11.5, 2.8, 20.43], [-12.95, 1.18, 21.8], [-13.45, 3.7, 21.85], [-9.6, 0.18, 22.16], [-12.0, 2.68, 22.11], [-11.04, 4.16, 22.55], [-10.55, 1.67, 22.53], [-12.5, 2.49, 23.84], [-13.96, 0.14, 23.94], [-10.45, 3.44, 25.26], [-11.02, 0.96, 25.33], [-11.95, 2.47, 25.48], [-0.02, 4.9, 25.71], [-13.42, 1.5, 26.05], [-12.83, 3.98, 25.76], [-11.52, 2.5, 27.22], [-2.29, 1.49, 41.45], [-9.48, 3.62, 41.46], [-4.48, 2.81, 41.42], [-11.67, 2.31, 41.43], [-0.2, 4.94, 41.02], [-7.4, 0.18, 41.02], [-4.79, 0.27, 40.69], [-11.98, 4.85, 40.7], [-14.07, 2.43, 40.52], [-6.87, 2.69, 40.52], [-2.31, 3.83, 40.09], [-9.51, 1.29, 40.09], [-1.97, 1.21, 38.74], [-9.16, 3.91, 38.75], [-4.59, 2.46, 38.72], [-11.78, 2.66, 38.72], [-13.86, 4.96, 38.43], [-6.67, 0.16, 38.44], [-4.1, 4.92, 38.21], [-11.29, 0.2, 38.22], [-14.22, 2.45, 37.88], [-7.03, 2.67, 37.87], [-2.08, 3.66, 37.16], [-9.27, 1.46, 37.16], [-5.06, 3.76, 36.05], [-12.26, 1.36, 36.05], [-3.46, 1.18, 35.98], [-10.65, 3.94, 35.97], [-8.05, 3.94, 35.81], [-0.85, 1.18, 35.82], [-6.44, 1.36, 35.74], [-13.63, 3.76, 35.73], [-9.42, 1.44, 34.57], [-2.22, 3.68, 34.57], [-11.65, 2.66, 33.93], [-4.45, 2.44, 33.93], [-7.41, 0.18, 33.56], [-0.2, 4.96, 33.56], [-11.99, 0.14, 33.38], [-4.78, 4.98, 33.31], [-6.87, 2.66, 33.2], [-14.08, 2.48, 33.19], [-9.5, 3.87, 32.91], [-2.3, 1.26, 32.87], [-9.24, 1.32, 31.58], [-2.05, 3.83, 31.48], [-11.86, 2.49, 31.27], [-4.63, 2.59, 31.25], [-6.78, 0.05, 31.13], [-13.92, 0.06, 31.1], [-11.27, 4.94, 30.94], [-4.19, 0.1, 30.74], [-7.13, 2.54, 30.58], [-14.33, 2.55, 30.55], [-9.26, 3.79, 29.73], [-2.16, 1.32, 29.69], [-12.27, 3.89, 28.8], [-5.2, 1.37, 28.67], [-10.65, 1.25, 28.79], [-3.39, 3.92, 28.55], [-0.77, 3.97, 28.58], [-8.24, 1.21, 28.64], [-13.67, 1.14, 28.45], [-5.97, 3.97, 28.71]], "relaxed_positions_A": [[-5.28, 1.12, 6.54], [-8.07, 2.05, 7.92], [-8.48, 4.5, 7.87], [-4.76, 0.99, 8.13], [-7.2, 3.46, 8.47], [-6.16, 4.88, 8.59], [-5.74, 2.48, 8.64], [-7.74, 3.39, 10.12], [-9.12, 0.88, 9.98], [-5.76, 4.3, 11.42], [-6.24, 1.81, 11.42], [-7.19, 3.29, 11.82], [-4.79, 0.79, 11.74], [-8.63, 2.27, 12.14], [-8.15, 4.77, 12.14], [-5.28, 0.69, 13.51], [-6.71, 3.19, 13.51], [-8.15, 1.61, 14.89], [-8.63, 4.11, 14.89], [-4.8, 0.59, 15.24], [-7.19, 3.09, 15.24], [-6.24, 4.57, 15.59], [-5.75, 2.07, 15.59], [-7.68, 2.99, 16.97], [-9.11, 0.49, 16.97], [-5.75, 3.91, 18.35], [-6.24, 1.41, 18.35], [-7.19, 2.89, 18.7], [-4.8, 0.4, 18.7], [-8.63, 1.88, 19.05], [-8.15, 4.38, 19.05], [-5.28, 0.3, 20.43], [-6.71, 2.8, 20.43], [-8.15, 1.21, 21.79], [-8.65, 3.71, 21.79], [-4.8, 0.2, 22.19], [-7.2, 2.7, 22.13], [-6.26, 4.19, 22.5], [-5.77, 1.68, 22.51], [-7.72, 2.61, 23.85], [-9.1, 0.14, 23.9], [-5.74, 3.5, 25.23], [-6.27, 1.0, 25.22], [-7.18, 2.51, 25.52], [-9.58, 4.99, 25.67], [-8.6, 1.48, 26.0], [-8.11, 3.99, 25.97], [-6.67, 2.36, 27.25], [-0.48, 1.12, 6.54], [-3.28, 2.05, 7.92], [-3.69, 4.5, 7.87], [-14.35, 0.99, 8.13], [-2.4, 3.46, 8.47], [-1.37, 4.88, 8.59], [-0.94, 2.48, 8.64], [-2.94, 3.39, 10.12], [-4.33, 0.88, 9.98], [-0.96, 4.3, 11.42], [-1.44, 1.81, 11.42], [-2.39, 3.29, 11.82], [-14.38, 0.79, 11.74], [-3.84, 2.27, 12.14], [-3.35, 4.77, 12.14], [-0.48, 0.69, 13.51], [-1.91, 3.19, 13.51], [-3.35, 1.61, 14.89], [-3.84, 4.11, 14.89], [0.0, 0.59, 15.24], [-2.4, 3.09, 15.24], [-1.44, 4.57, 15.59], [-0.96, 2.07, 15.59], [-2.88, 2.99, 16.97], [-4.31, 0.49, 16.97], [-0.96, 3.91, 18.35], [-1.44, 1.41, 18.35], [-2.4, 2.89, 18.7], [0.0, 0.4, 18.7], [-3.84, 1.88, 19.05], [-3.35, 4.38, 19.05], [-0.48, 0.3, 20.43], [-1.91, 2.8, 20.43], [-3.36, 1.21, 21.83], [-3.85, 3.71, 21.82], [-0.01, 0.21, 22.19], [-2.4, 2.7, 22.15], [-1.46, 4.19, 22.5], [-0.96, 1.7, 22.51], [-2.92, 2.58, 23.87], [-4.33, 0.12, 23.93], [-0.95, 3.47, 25.23], [-1.48, 0.99, 25.32], [-2.41, 2.48, 25.56], [-4.84, 5.0, 25.73], [-3.9, 1.54, 25.98], [-3.35, 4.0, 25.97], [-1.99, 2.55, 27.31], [-10.07, 1.12, 6.54], [-12.87, 2.05, 7.92], [-13.28, 4.5, 7.87], [-9.56, 0.99, 8.13], [-11.99, 3.46, 8.47], [-10.96, 4.88, 8.59], [-10.54, 2.48, 8.64], [-12.53, 3.39, 10.12], [-13.92, 0.88, 9.98], [-10.55, 4.3, 11.42], [-11.03, 1.81, 11.42], [-11.98, 3.29, 11.82], [-9.58, 0.79, 11.74], [-13.43, 2.27, 12.14], [-12.94, 4.77, 12.14], [-10.07, 0.69, 13.51], [-11.5, 3.19, 13.51], [-12.94, 1.61, 14.89], [-13.43, 4.11, 14.89], [-9.59, 0.59, 15.24], [-11.99, 3.09, 15.24], [-11.03, 4.57, 15.59], [-10.55, 2.07, 15.59], [-12.47, 2.99, 16.97], [-13.9, 0.49, 16.97], [-10.55, 3.91, 18.35], [-11.03, 1.41, 18.35], [-11.99, 2.89, 18.7], [-9.59, 0.4, 18.7], [-13.43, 1.88, 19.05], [-12.94, 4.38, 19.05], [-10.07, 0.3, 20.43], [-11.5, 2.8, 20.43], [-12.94, 1.2, 21.8], [-13.44, 3.72, 21.83], [-9.59, 0.2, 22.17], [-11.99, 2.69, 22.13], [-11.03, 4.17, 22.51], [-10.54, 1.69, 22.5], [-12.48, 2.54, 23.84], [-13.97, 0.15, 23.94], [-10.48, 3.49, 25.25], [-11.01, 1.0, 25.27], [-11.96, 2.5, 25.52], [-0.03, 4.95, 25.77], [-13.41, 1.53, 26.01], [-12.85, 4.0, 25.8], [-11.5, 2.45, 27.25], [-2.28, 1.43, 41.6], [-9.47, 3.56, 41.6], [-4.46, 2.75, 41.56], [-11.66, 2.24, 41.57], [-0.19, 4.88, 41.16], [-7.38, 0.11, 41.17], [-4.78, 0.2, 40.84], [-11.97, 4.79, 40.84], [-14.05, 2.36, 40.66], [-6.86, 2.63, 40.66], [-2.3, 3.77, 40.23], [-9.49, 1.22, 40.23], [-1.95, 1.14, 38.89], [-9.15, 3.84, 38.89], [-4.58, 2.39, 38.86], [-11.77, 2.59, 38.86], [-13.85, 4.9, 38.58], [-6.66, 0.09, 38.58], [-4.09, 4.85, 38.35], [-11.28, 0.13, 38.36], [-14.2, 2.38, 38.02], [-7.01, 2.61, 38.02], [-2.06, 3.6, 37.3], [-9.26, 1.39, 37.3], [-5.05, 3.69, 36.19], [-12.24, 1.29, 36.2], [-3.44, 1.11, 36.12], [-10.64, 3.87, 36.11], [-8.03, 3.87, 35.95], [-0.83, 1.11, 35.96], [-6.42, 1.3, 35.88], [-13.61, 3.69, 35.88], [-9.41, 1.38, 34.71], [-2.21, 3.61, 34.71], [-11.63, 2.6, 34.07], [-4.43, 2.38, 34.07], [-7.39, 0.12, 33.7], [-0.19, 4.89, 33.7], [-11.97, 0.07, 33.48], [-4.77, 4.91, 33.42], [-6.85, 2.59, 33.33], [-14.07, 2.42, 33.32], [-9.47, 3.78, 33.04], [-2.27, 1.2, 33.0], [-9.25, 1.22, 31.69], [-2.06, 3.78, 31.62], [-11.86, 2.36, 31.39], [-4.61, 2.54, 31.38], [-6.78, -0.04, 31.24], [-13.92, 0.01, 31.24], [-11.25, 4.81, 31.04], [-4.19, 0.04, 30.86], [-7.13, 2.44, 30.7], [-14.35, 2.51, 30.69], [-9.28, 3.63, 29.82], [-2.16, 1.29, 29.82], [-12.28, 3.7, 28.94], [-5.29, 1.26, 28.8], [-10.65, 1.16, 28.88], [-3.35, 3.81, 28.73], [-0.72, 3.93, 28.69], [-8.23, 1.11, 28.76], [-13.74, 1.15, 28.59], [-5.97, 3.84, 28.83]], "largest_force_eV_per_A": 0.209}, "notes_on_the_results": {"warnings": ["AlF₃'s bare levels, and so the dipole, are those of its partly filled plane, and may be far from a real surface's. So may the line-up, where the crystals hardly bond."]}, "run_times": ["structure search with the learned potential PET-MAD and D3 (208 atoms): 1,206 s on 16 vCPUs (AMD EPYC).", "r²SCAN+rVV10 potentials and edges of a bulk crystal in our DFT code (8 atoms): 9 s on 16 vCPUs (AMD EPYC).", "HSE06 band edges of a bulk crystal in our DFT code (8 atoms): 10 s on 16 vCPUs (Intel Xeon).", "r²SCAN+rVV10 relaxation of a slab in our DFT code, 7 runs (64 to 208 atoms): 128 to 2,476 s each on 16 vCPUs (AMD EPYC, Intel Xeon).", "r²SCAN+rVV10 single point of a slab in our DFT code, 7 runs (64 to 208 atoms): 54 to 299 s each on 16 vCPUs (AMD EPYC, Intel Xeon)."]}